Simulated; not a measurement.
{"series": "The slip by 1/2[1 -1 0] on (1 1 1), in the shuffle set in zinc-blende SiC, by biaxial strain", "what_changes": "the biaxial strain", "about": "These values are gathered from the members' own records, and the series may have further members that aren't given here. A pair of members is compared in the methods that have both. The methods disagree on it if two put it in opposite orders, each by more than any stated margin, and it's otherwise too close to tell if one is within that margin. Signs are counted likewise. A percentage is null where the mean size is within the margin. Agreement between methods doesn't show that they're right.", "quantities": [{"quantity": "the highest energy on the straight path, in mJ/m²", "methods_and_checks": [{"for": ["−2% of biaxial strain", "+2% of biaxial strain"], "about": "r²SCAN relaxed a member in our DFT code, with plane waves and PAW, and any other functional is a single point on that structure, scaled to its own volume but for HSE06 and TASK. The strain lies in the fault's plane, and the crystal is free along the normal. The energy of slip hasn't been checked against measurements. The effect of strain or of carriers hasn't been checked against measurements."}, {"for": ["none"], "about": "r²SCAN relaxed a member in our DFT code, with plane waves and PAW, and any other functional is a single point on that structure, scaled to its own volume but for HSE06 and TASK. The energy of slip hasn't been checked against measurements."}], "members": [{"member": "−2% of biaxial strain", "r2SCAN": 4093.0, "HSE06": 4133.0, "PBEsol": 3629.0, "LDA": 3752.0}, {"member": "none", "r2SCAN": 4159.0, "HSE06": 4226.0, "PBEsol": 3716.0, "LDA": 3839.0, "r2SCAN in VASP": 4188.0}, {"member": "+2% of biaxial strain", "r2SCAN": 4201.0, "HSE06": 4293.0, "PBEsol": 3776.0, "LDA": 3898.0}], "agreement": {"margin": 5.0, "all methods": {"on_each_member's_sign": {"agree": 3, "disagree": 0}, "on_each_pair's_order": {"agree": 3, "disagree": 0}}, "HSE06 against r2SCAN": {"on_each_member's_sign": {"agree": 3, "disagree": 0}, "on_each_pair's_order": {"agree": 3, "disagree": 0}, "mean_difference": 66.3, "mean_absolute_difference_as_percent_of_the_mean_size": 1.6, "mean_absolute_difference_in_changes_between_members_as_percent_of_their_mean_size": 48.1}, "PBEsol against r2SCAN": {"on_each_member's_sign": {"agree": 3, "disagree": 0}, "on_each_pair's_order": {"agree": 3, "disagree": 0}, "mean_difference": -444.0, "mean_absolute_difference_as_percent_of_the_mean_size": 10.7, "mean_absolute_difference_in_changes_between_members_as_percent_of_their_mean_size": 36.1}, "LDA against r2SCAN": {"on_each_member's_sign": {"agree": 3, "disagree": 0}, "on_each_pair's_order": {"agree": 3, "disagree": 0}, "mean_difference": -321.0, "mean_absolute_difference_as_percent_of_the_mean_size": 7.7, "mean_absolute_difference_in_changes_between_members_as_percent_of_their_mean_size": 35.2}}}, {"quantity": "the highest energy on the path that relaxes sideways, in mJ/m²", "methods_and_checks": [{"for": ["−2% of biaxial strain", "+2% of biaxial strain"], "about": "r²SCAN relaxed a member in our DFT code, with plane waves and PAW, and any other functional is a single point on that structure, scaled to its own volume but for HSE06 and TASK. The strain lies in the fault's plane, and the crystal is free along the normal. The energy of slip hasn't been checked against measurements. The effect of strain or of carriers hasn't been checked against measurements."}, {"for": ["none"], "about": "r²SCAN relaxed a member in our DFT code, with plane waves and PAW, and any other functional is a single point on that structure, scaled to its own volume but for HSE06 and TASK. The energy of slip hasn't been checked against measurements."}], "members": [{"member": "−2% of biaxial strain", "r2SCAN": 3710.0, "HSE06": 3705.0, "PBEsol": 3221.0, "LDA": 3330.0}, {"member": "none", "r2SCAN": 3808.0, "HSE06": 3830.0, "PBEsol": 3341.0, "LDA": 3451.0, "r2SCAN in VASP": 3841.0}, {"member": "+2% of biaxial strain", "r2SCAN": 3881.0, "HSE06": 3926.0, "PBEsol": 3432.0, "LDA": 3542.0}], "agreement": {"margin": 5.0, "all methods": {"on_each_member's_sign": {"agree": 3, "disagree": 0}, "on_each_pair's_order": {"agree": 3, "disagree": 0}}, "HSE06 against r2SCAN": {"on_each_member's_sign": {"agree": 3, "disagree": 0}, "on_each_pair's_order": {"agree": 3, "disagree": 0}, "mean_difference": 20.7, "mean_absolute_difference_as_percent_of_the_mean_size": 0.6, "mean_absolute_difference_in_changes_between_members_as_percent_of_their_mean_size": 29.2}, "PBEsol against r2SCAN": {"on_each_member's_sign": {"agree": 3, "disagree": 0}, "on_each_pair's_order": {"agree": 3, "disagree": 0}, "mean_difference": -468.0, "mean_absolute_difference_as_percent_of_the_mean_size": 12.3, "mean_absolute_difference_in_changes_between_members_as_percent_of_their_mean_size": 23.4}, "LDA against r2SCAN": {"on_each_member's_sign": {"agree": 3, "disagree": 0}, "on_each_pair's_order": {"agree": 3, "disagree": 0}, "mean_difference": -359.0, "mean_absolute_difference_as_percent_of_the_mean_size": 9.4, "mean_absolute_difference_in_changes_between_members_as_percent_of_their_mean_size": 24.0}}}]}